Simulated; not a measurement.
{"material": "4H SiC(10-10) on P4₂/mnm ZnF₂(110)", "family": "junctions of semiconductors and insulators", "design": {"substrate": "ZnF2", "film": "SiC 4H", "fit": 1}, "method": "One abrupt interface between two stoichiometric slabs in vacuum, at 0 K, with the film strained to the substrate. Each crystal was relaxed beforehand in r²SCAN+rVV10 in VASP. The learned potential PET-MAD ranked its faces and endings, and with D3 chose the arrangement, and but for a ferromagnet set the film's thinning and inner displacements and each slab's far face, which DFT holds as they are. r²SCAN+rVV10 in our DFT code (PAW, 480 eV, dipole correction) relaxed up to 6 Å on each side of the interface, and the same atoms of each slab alone, for up to three pairs of endings. The values are those of the pair with the highest work of separation less what its two cuts cost in the potential. Band edges are those of the unstrained bulk crystals in HSE06, plus any spin–orbit shift from r²SCAN in VASP, lined up by the atoms' potentials in each slab's middle, and followed to the interface along any field there.", "check_against_measurements": {"summary": "The valence offsets were compared with published measurements on 103 pairs, whatever face was measured, and the conduction offsets on 40, many of them derived from measured gaps. They were 0.91 and 0.93 eV off (root mean square). Half of the valence offsets were within 0.38 eV, but 19 missed by over 1 eV, and the worst by 3.9 eV. Sorted afterwards, those with a face that is said to be made neutral by a partly filled plane, or with a warning of a field, did no better than predicting no change, and those with a gap of over 6 eV were about 1.2 eV off. The work and the dipole are unchecked. About a fifth of the library was added after this comparison: most of its magnets, ordered alloys and semimetals, every crystal of over 24 atoms, and those with Pr, Nd or a noble gas.", "properties": {"valence offset": {"bar": "missed, with a mean error in a change of 0.92 eV, against a bar of 0.35 and 1.76 for predicting no change", "least_change_taken_as_resolved": "0.95 eV"}, "conduction offset": {"bar": "missed, with a mean error in a change of 0.70 eV, against a bar of 0.35 and 1.42 for predicting no change", "least_change_taken_as_resolved": "0.95 eV"}}}, "warnings": ["Nothing tests whether the two crystals would react, or whether this interface could be grown. Other faces, endings or oxygen contents can give very different values."], "caution": "Some of these results are doubtful; see the notes after them.", "substrate": {"formula": "ZnF2", "space_group": "P4_2/mnm", "lattice_lengths_A": [4.683, 4.683, 3.132], "face": "(110)", "cells_in_the_ending": 1, "outer_planes_before_relaxing": "F, Zn₂F₂ at 1.3 Å, F at 2.6 Å", "hse06_gap_eV": 6.15, "spin_orbit_coupling_included": true, "bare_ionisation_energy_eV": 10.35, "bare_electron_affinity_eV": 4.19}, "film": {"formula": "SiC", "space_group": "P6_3mc (4H)", "lattice_lengths_A": [3.074, 3.074, 10.063], "face": "(10-10)", "cells_in_the_ending": 1, "outer_planes_before_relaxing": "SiC, Si₂C₂ at 0.9 Å, SiC at 1.8 Å, SiC at 2.7 Å", "hse06_gap_eV": 3.14, "spin_orbit_coupling_included": false, "bare_ionisation_energy_eV": 6.37, "bare_electron_affinity_eV": 3.23}, "fit": "2 cells of SiC(10-10) on 3 of ZnF₂(110), with [1-210] along [001], in 62.2 Å² and 220 atoms; the film is strained by +1.9% and −1.3% in the plane and −0.2% along its normal", "values": {"valence_offset_eV": 3.24, "conduction_offset_eV": 0.23, "work_of_separation_J_per_m2": 2.57, "shortest_distance_across_A": 1.62, "interface_dipole_eV": -0.74, "alignment": "staggered (type II), with the lower conduction edge in ZnF₂ and the higher valence edge in SiC"}, "standard_errors": {}, "definitions": {"valence_offset_eV": "The film's valence edge less the substrate's.", "conduction_offset_eV": "The film's conduction edge less the substrate's.", "work_of_separation_J_per_m2": "The energy to part the interface into two relaxed slabs, with the film still strained.", "shortest_distance_across_A": "The shortest distance between an atom of the substrate and one of the film.", "interface_dipole_eV": "How far joining raises the film's levels against the substrate's, from where a common vacuum level puts them."}, "search": ["the learned potential PET-MAD, with D3's dispersion, relaxed 32 placings, and has a work of separation of 2.52 J/m² for this one", "ZnF₂ ends, before relaxing and in one cell of its face, in F, Zn₂F₂ at 1.3 Å, F at 2.6 Å", "SiC ends, before relaxing and in one cell of its face, in SiC, Si₂C₂ at 0.9 Å, SiC at 1.8 Å, SiC at 2.7 Å"], "other_endings": [], "bonding": "shortest distance across 1.62 Å (Si–F, the film's atom first); contacts within 1.17 times their covalent radii and 0.7 Å of both atoms' shortest: Si–F 6.4 per nm² at 1.62–1.66 Å, C–Zn 6.4 per nm² at 1.97–2.07 Å", "structure": {"cell_A": [[3.132, 0.0, 0.0], [0.0, 19.868, 0.0], [0.0, 0.0, 51.2]], "symbols": "F Zn Zn F F F F Zn Zn F F F F Zn Zn F F F F Zn Zn F F F F Zn Zn F F F F Zn Zn F F F F Zn Zn F F F F Zn Zn F F F F Zn Zn F F F F Zn Zn F F F F Zn Zn F F F F Zn Zn F F F F Zn Zn F F F F Zn Zn F F F F Zn Zn F F F F Zn Zn F F F F Zn Zn F F F F Zn Zn F F F Si C Si Si C C Si C Si C Si Si C C Si C Si C Si Si C C Si C Si C Si Si C C Si C Si C Si Si C C Si C Si C Si Si C C Si C Si C Si Si C C Si C Si C Si Si C C Si C Si C Si Si C C Si C Si C Si Si C C Si C Si C Si Si C C Si C Si C Si Si C C Si C Si C Si Si C C Si C Si C Si Si C C Si C", "substrate_atoms": 108, "positions_from_the_learned_potential_A": [[0.0, 19.87, 6.65], [0.0, 3.31, 8.02], [1.57, 0.0, 7.79], [1.57, 2.09, 7.8], [1.57, 4.54, 7.82], [3.13, 0.01, 9.22], [0.0, 3.31, 9.98], [0.0, 19.87, 11.22], [1.57, 3.31, 11.3], [1.57, 5.31, 11.26], [1.57, 1.31, 11.26], [0.0, 3.31, 12.56], [0.0, 0.0, 13.26], [0.0, 3.31, 14.57], [1.57, 0.0, 14.57], [1.57, 2.01, 14.57], [1.57, 4.62, 14.57], [0.0, 0.0, 15.88], [0.0, 3.31, 16.57], [0.0, 0.0, 17.88], [1.57, 3.31, 17.88], [1.57, 5.32, 17.88], [1.57, 1.31, 17.88], [0.0, 3.31, 19.19], [0.0, 0.0, 19.89], [0.08, 3.36, 21.14], [1.48, 19.84, 21.12], [1.62, 2.05, 21.17], [1.67, 4.69, 21.3], [2.87, 0.21, 22.47], [0.24, 2.99, 23.12], [0.02, 19.3, 25.96], [2.05, 1.72, 23.66], [1.09, 3.81, 25.57], [0.62, 0.95, 24.64], [2.45, 1.52, 26.48], [0.0, 6.62, 6.65], [0.0, 9.94, 8.02], [1.57, 6.63, 7.79], [1.57, 8.71, 7.8], [1.57, 11.16, 7.82], [3.13, 6.63, 9.22], [0.0, 9.93, 9.98], [0.0, 6.62, 11.22], [1.57, 9.93, 11.3], [1.57, 11.94, 11.26], [1.57, 7.93, 11.26], [0.0, 9.93, 12.56], [0.0, 6.62, 13.26], [0.0, 9.93, 14.57], [1.57, 6.62, 14.57], [1.57, 8.63, 14.57], [1.57, 11.24, 14.57], [0.0, 6.62, 15.88], [0.0, 9.93, 16.57], [0.0, 6.62, 17.88], [1.57, 9.93, 17.88], [1.57, 11.94, 17.88], [1.57, 7.93, 17.88], [0.0, 9.93, 19.19], [0.0, 6.62, 19.89], [0.14, 9.93, 21.14], [1.54, 6.63, 21.21], [1.72, 8.57, 21.29], [1.69, 11.18, 21.19], [0.7, 6.64, 23.1], [0.34, 9.91, 23.2], [0.86, 6.85, 25.02], [1.92, 10.1, 24.38], [1.71, 11.95, 24.16], [2.28, 8.32, 24.88], [2.67, 11.33, 26.44], [0.0, 13.24, 6.65], [0.0, 16.56, 8.02], [1.57, 13.25, 7.79], [1.57, 15.33, 7.8], [1.57, 17.79, 7.82], [3.13, 13.25, 9.22], [0.0, 16.55, 9.98], [0.0, 13.24, 11.22], [1.57, 16.56, 11.3], [1.57, 18.56, 11.26], [1.57, 14.55, 11.26], [0.0, 16.56, 12.56], [0.0, 13.25, 13.26], [0.0, 16.56, 14.57], [1.57, 13.25, 14.57], [1.57, 15.25, 14.57], [1.57, 17.86, 14.57], [0.0, 13.25, 15.88], [0.0, 16.56, 16.57], [0.0, 13.25, 17.88], [1.57, 16.56, 17.88], [1.57, 18.56, 17.88], [1.57, 14.55, 17.88], [0.0, 16.56, 19.19], [0.0, 13.25, 19.89], [3.08, 16.56, 21.25], [1.59, 13.24, 21.06], [1.54, 15.28, 21.3], [1.5, 17.84, 21.36], [0.05, 13.1, 22.28], [3.03, 16.71, 23.61], [0.06, 13.37, 24.16], [1.42, 16.5, 24.86], [1.58, 18.57, 24.94], [1.65, 14.61, 23.98], [1.0, 13.44, 25.92], [1.08, 19.46, 44.5], [1.08, 1.3, 44.55], [2.64, 2.06, 43.96], [2.64, 16.8, 43.68], [2.64, 13.78, 43.73], [2.64, 18.61, 43.96], [1.08, 14.32, 43.0], [1.08, 16.23, 42.92], [2.64, 19.4, 42.02], [2.64, 1.37, 42.04], [1.08, 1.97, 41.18], [1.08, 16.86, 41.13], [1.08, 13.78, 41.14], [1.08, 18.73, 41.2], [2.64, 14.36, 40.3], [2.64, 16.26, 40.29], [1.08, 19.36, 39.38], [1.08, 1.37, 39.38], [2.64, 1.97, 38.5], [2.64, 16.87, 38.52], [2.64, 13.78, 38.51], [2.64, 18.74, 38.51], [1.08, 14.39, 37.63], [1.08, 16.27, 37.64], [2.64, 19.36, 36.73], [2.65, 1.37, 36.72], [1.08, 1.97, 35.84], [1.08, 16.87, 35.86], [1.08, 13.78, 35.85], [1.08, 18.74, 35.85], [2.64, 14.39, 34.98], [2.64, 16.27, 34.98], [1.08, 19.36, 34.07], [1.08, 1.37, 34.06], [2.64, 1.97, 33.19], [2.64, 16.87, 33.2], [2.64, 13.78, 33.19], [2.64, 18.74, 33.19], [1.08, 14.39, 32.32], [1.08, 16.27, 32.32], [2.67, 19.34, 31.4], [2.64, 1.36, 31.41], [1.07, 1.96, 30.57], [1.1, 16.87, 30.52], [1.08, 13.76, 30.57], [1.11, 18.74, 30.51], [2.64, 14.4, 29.74], [2.67, 16.26, 29.62], [1.14, 19.32, 28.7], [1.05, 1.35, 28.78], [2.6, 2.01, 28.02], [2.69, 16.86, 27.77], [2.63, 13.74, 28.0], [2.73, 18.73, 27.83], [1.07, 14.4, 27.26], [1.13, 16.19, 26.91], [1.08, 9.53, 44.5], [1.08, 11.24, 44.55], [2.64, 11.99, 43.96], [2.64, 6.86, 43.68], [2.64, 3.85, 43.73], [2.64, 8.68, 43.96], [1.08, 4.39, 43.0], [1.08, 6.3, 42.92], [2.64, 9.47, 42.02], [2.64, 11.3, 42.04], [1.08, 11.9, 41.18], [1.08, 6.92, 41.13], [1.08, 3.84, 41.14], [1.08, 8.79, 41.2], [2.64, 4.43, 40.3], [2.64, 6.33, 40.29], [1.08, 9.42, 39.38], [1.08, 11.3, 39.38], [2.64, 11.9, 38.5], [2.64, 6.94, 38.52], [2.64, 3.84, 38.51], [2.64, 8.81, 38.51], [1.08, 4.46, 37.63], [1.08, 6.34, 37.64], [2.64, 9.42, 36.73], [2.65, 11.3, 36.72], [1.08, 11.9, 35.84], [1.08, 6.94, 35.86], [1.08, 3.84, 35.85], [1.08, 8.81, 35.85], [2.64, 4.46, 34.98], [2.64, 6.34, 34.98], [1.08, 9.42, 34.07], [1.08, 11.3, 34.06], [2.64, 11.9, 33.19], [2.64, 6.94, 33.2], [2.64, 3.84, 33.19], [2.64, 8.81, 33.19], [1.08, 4.46, 32.32], [1.08, 6.34, 32.32], [2.64, 9.4, 31.41], [2.64, 11.29, 31.41], [1.08, 11.88, 30.56], [1.06, 6.94, 30.52], [1.07, 3.83, 30.54], [1.07, 8.81, 30.56], [2.64, 4.48, 29.68], [2.62, 6.33, 29.63], [1.06, 9.37, 28.7], [1.08, 11.28, 28.78], [2.64, 11.86, 27.99], [2.61, 6.98, 27.77], [2.63, 3.85, 27.89], [2.63, 8.76, 28.0], [1.06, 4.47, 27.04], [1.03, 6.3, 26.92]], "relaxed_positions_A": [[0.0, 19.87, 6.65], [0.0, 3.31, 8.02], [1.57, 0.0, 7.79], [1.57, 2.09, 7.8], [1.57, 4.54, 7.82], [3.13, 0.01, 9.22], [0.0, 3.31, 9.98], [0.0, 19.87, 11.22], [1.57, 3.31, 11.3], [1.57, 5.31, 11.26], [1.57, 1.31, 11.26], [0.0, 3.31, 12.56], [0.0, 0.0, 13.26], [0.0, 3.31, 14.57], [1.57, 0.0, 14.57], [1.57, 2.01, 14.57], [1.57, 4.62, 14.57], [0.0, 0.0, 15.88], [0.0, 3.31, 16.57], [0.0, 0.0, 17.88], [1.57, 3.31, 17.88], [1.57, 5.32, 17.88], [1.57, 1.31, 17.88], [0.0, 3.31, 19.19], [0.0, 0.0, 19.89], [0.12, 3.31, 21.19], [1.48, 19.82, 21.14], [1.64, 1.98, 21.14], [1.7, 4.53, 21.24], [2.89, 0.18, 22.5], [0.3, 2.82, 23.18], [-0.02, 19.2, 26.06], [2.04, 1.58, 23.74], [0.92, 3.95, 25.67], [0.57, 0.85, 24.75], [2.34, 1.59, 26.55], [0.0, 6.62, 6.65], [0.0, 9.94, 8.02], [1.57, 6.63, 7.79], [1.57, 8.71, 7.8], [1.57, 11.16, 7.82], [3.13, 6.63, 9.22], [0.0, 9.93, 9.98], [0.0, 6.62, 11.22], [1.57, 9.93, 11.3], [1.57, 11.94, 11.26], [1.57, 7.93, 11.26], [0.0, 9.93, 12.56], [0.0, 6.62, 13.26], [0.0, 9.93, 14.57], [1.57, 6.62, 14.57], [1.57, 8.63, 14.57], [1.57, 11.24, 14.57], [0.0, 6.62, 15.88], [0.0, 9.93, 16.57], [0.0, 6.62, 17.88], [1.57, 9.93, 17.88], [1.57, 11.94, 17.88], [1.57, 7.93, 17.88], [0.0, 9.93, 19.19], [0.0, 6.62, 19.89], [0.07, 9.95, 21.16], [1.77, 6.58, 21.33], [1.65, 8.72, 21.4], [1.61, 11.23, 21.27], [0.25, 6.46, 22.48], [0.75, 9.58, 25.03], [0.69, 6.88, 25.26], [2.3, 9.42, 26.12], [1.36, 11.98, 24.03], [2.26, 7.54, 24.41], [2.48, 11.53, 26.54], [0.0, 13.24, 6.65], [0.0, 16.56, 8.02], [1.57, 13.25, 7.79], [1.57, 15.33, 7.8], [1.57, 17.79, 7.82], [3.13, 13.25, 9.22], [0.0, 16.55, 9.98], [0.0, 13.24, 11.22], [1.57, 16.56, 11.3], [1.57, 18.56, 11.26], [1.57, 14.55, 11.26], [0.0, 16.56, 12.56], [0.0, 13.25, 13.26], [0.0, 16.56, 14.57], [1.57, 13.25, 14.57], [1.57, 15.25, 14.57], [1.57, 17.86, 14.57], [0.0, 13.25, 15.88], [0.0, 16.56, 16.57], [0.0, 13.25, 17.88], [1.57, 16.56, 17.88], [1.57, 18.56, 17.88], [1.57, 14.55, 17.88], [0.0, 16.56, 19.19], [0.0, 13.25, 19.89], [3.17, 16.6, 21.31], [1.56, 13.33, 21.14], [1.61, 15.32, 21.16], [1.61, 17.89, 21.1], [-0.01, 13.43, 22.37], [3.46, 16.85, 23.24], [-0.24, 13.05, 24.29], [0.93, 16.36, 24.98], [1.56, 18.43, 25.05], [2.38, 14.96, 24.53], [0.9, 13.55, 25.93], [0.91, 19.52, 44.63], [0.91, 1.36, 44.68], [2.47, 2.11, 44.09], [2.47, 16.85, 43.81], [2.47, 13.84, 43.86], [2.47, 18.67, 44.09], [0.91, 14.38, 43.13], [0.91, 16.29, 43.05], [2.48, 19.46, 42.15], [2.48, 1.42, 42.17], [0.91, 2.03, 41.31], [0.91, 16.91, 41.26], [0.91, 13.83, 41.27], [0.91, 18.78, 41.33], [2.47, 14.42, 40.42], [2.47, 16.32, 40.42], [0.91, 19.41, 39.51], [0.91, 1.43, 39.51], [2.47, 2.03, 38.63], [2.47, 16.93, 38.65], [2.47, 13.83, 38.64], [2.47, 18.8, 38.64], [0.91, 14.45, 37.76], [0.91, 16.33, 37.77], [2.47, 19.41, 36.86], [2.48, 1.43, 36.85], [0.91, 2.03, 35.97], [0.91, 16.93, 35.99], [0.91, 13.83, 35.98], [0.91, 18.8, 35.98], [2.47, 14.45, 35.11], [2.47, 16.33, 35.11], [0.91, 19.41, 34.2], [0.91, 1.43, 34.19], [2.47, 2.03, 33.32], [2.47, 16.93, 33.33], [2.47, 13.83, 33.32], [2.47, 18.8, 33.32], [0.91, 14.45, 32.45], [0.91, 16.33, 32.45], [2.5, 19.4, 31.53], [2.48, 1.42, 31.54], [0.91, 2.01, 30.68], [0.92, 16.94, 30.65], [0.91, 13.83, 30.69], [0.94, 18.8, 30.64], [2.47, 14.47, 29.86], [2.48, 16.33, 29.76], [0.97, 19.38, 28.82], [0.9, 1.41, 28.88], [2.45, 2.05, 28.11], [2.49, 16.92, 27.89], [2.47, 13.82, 28.1], [2.55, 18.78, 27.96], [0.9, 14.46, 27.32], [0.92, 16.25, 27.05], [0.91, 9.58, 44.63], [0.91, 11.29, 44.68], [2.47, 12.05, 44.09], [2.47, 6.92, 43.81], [2.47, 3.91, 43.86], [2.47, 8.74, 44.09], [0.91, 4.45, 43.13], [0.91, 6.36, 43.05], [2.48, 9.52, 42.15], [2.48, 11.36, 42.17], [0.91, 11.96, 41.31], [0.91, 6.98, 41.26], [0.91, 3.9, 41.27], [0.91, 8.85, 41.33], [2.47, 4.48, 40.42], [2.47, 6.38, 40.42], [0.91, 9.48, 39.51], [0.91, 11.36, 39.51], [2.47, 11.96, 38.63], [2.47, 6.99, 38.65], [2.47, 3.9, 38.64], [2.47, 8.87, 38.64], [0.91, 4.51, 37.76], [0.91, 6.39, 37.77], [2.47, 9.48, 36.86], [2.48, 11.36, 36.85], [0.91, 11.96, 35.97], [0.91, 6.99, 35.99], [0.91, 3.9, 35.98], [0.91, 8.87, 35.98], [2.47, 4.51, 35.11], [2.47, 6.39, 35.11], [0.91, 9.48, 34.2], [0.91, 11.36, 34.19], [2.47, 11.96, 33.32], [2.47, 6.99, 33.33], [2.47, 3.9, 33.32], [2.47, 8.87, 33.32], [0.91, 4.51, 32.45], [0.91, 6.39, 32.45], [2.46, 9.46, 31.54], [2.47, 11.35, 31.54], [0.9, 11.95, 30.69], [0.9, 6.99, 30.67], [0.91, 3.89, 30.67], [0.89, 8.86, 30.66], [2.47, 4.52, 29.81], [2.46, 6.39, 29.79], [0.88, 9.44, 28.85], [0.9, 11.34, 28.89], [2.47, 11.98, 28.13], [2.45, 6.99, 27.98], [2.47, 3.89, 28.02], [2.44, 8.85, 28.01], [0.9, 4.52, 27.19], [0.88, 6.35, 27.15]], "largest_force_eV_per_A": 0.066}, "notes_on_the_results": {"known_limit": "The crystals have begun to react or mix, which the values include, where atoms have lost at least half of their shortest bonds to their own crystal and are bonded to the other: 3 F of ZnF₂ (from Zn to Si) and 1 Zn of ZnF₂ (from F to C).", "warnings": ["Alone, the slab of SiC has states deep in its gap, as a face that isn't fully reconstructed does. Its bare levels, the dipole and the work may therefore be far from a real surface's.", "The interface has rearranged, moving an atom of F in ZnF₂ by 3.1 Å. The work includes that, and another search could end elsewhere."]}, "run_times": ["structure search with the learned potential PET-MAD and D3 (220 atoms): 614 s on 16 vCPUs (AMD EPYC).", "r²SCAN+rVV10 potentials and edges of a bulk crystal in our DFT code, 2 runs (6 to 8 atoms): 5 to 9 s each on 16 vCPUs (AMD EPYC).", "HSE06 band edges of a bulk crystal in our DFT code, 2 runs (6 to 8 atoms): 6 to 7 s each on 16 vCPUs (AMD EPYC).", "r²SCAN+rVV10 relaxation of a slab in our DFT code, 3 runs (108 to 220 atoms): 130 to 2,215 s each on 16 vCPUs (AMD EPYC).", "r²SCAN+rVV10 single point of a slab in our DFT code, 3 runs (108 to 220 atoms): 50 to 293 s each on 16 vCPUs (AMD EPYC)."]}